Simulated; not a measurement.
{"series": "Reactions of Cu(acac)2 in the gas: abstraction at C–H", "what_changes": "the other molecule", "about": "These values are gathered from the members' own records, and the series may have further members that aren't given here. A pair of members is compared in the methods that have both. The methods disagree on it if two put it in opposite orders, each by more than any stated margin, and it's otherwise too close to tell if one is within that margin. Signs are counted likewise. A percentage is null where the mean size is within the margin. Agreement between methods doesn't show that they're right.", "quantities": [{"quantity": "the reaction's enthalpy at 298 K, in kJ/mol", "methods_and_checks": ["Single points in def2-TZVPD in PySCF, on ωB97X-D3(BJ) structures (or in a few cases ωB97X-V's) that the learned potential OrbMol-v2 proposed, with harmonic thermal terms. Each is one reaction of free molecules in the gas, which was listed by rule, and the pair may react faster in another way. Against measurements on small molecules, ωB97M-V missed three of our five marks. Its reaction enthalpies are off by 7 kJ/mol on average (8%) in 27 cases with no transition metal, which passed, and by 20 (24%) in 14 with one, which missed. Its 16 rates of abstraction are off threefold on average, which passed. Its 12 other rates are off twentyfold, and their changes between like cases by 106%, which missed. The worst are its only two of transition metals: Ti(NMe2)4 with NH3 is ten million times too slow, for no known reason, and Fe(CO)4 with H2, which changes spin, 20,000 times too fast. Its 20 activation energies are off by 7 kJ/mol (42%), which missed. In that order CCSD(T), which lacks that Ti case, is off by 6%, 16%, elevenfold, eightfold and 21%. Four more cases have no calculated rate. Nearly all the rates are of silanes and germanes, and none is of Mo, W, Ru, Rh or Ir, nor of an exchange between centres, a silylation, an addition to an oxo or a transfer of O."], "members": [{"member": "Cu(acac)2 + CH3 → Cu(CH3C(O)CHC(CH2)O)(acac) + CH4 (acac is acetylacetonate, C5H7O2) (Cu(CH3C(O)CHC(CH2)O)(acac) as a triplet)", "ωB97M-V": -42.8, "PW6B95-D3(BJ)": -51.1, "PBE0-D3(BJ)": -46.0, "r²SCAN-D4": -47.6}, {"member": "Cu(acac)2 + Cl → Cu(CH3C(O)CHC(CH2)O)(acac) + HCl (acac is acetylacetonate, C5H7O2) (Cu(CH3C(O)CHC(CH2)O)(acac) as a triplet)", "ωB97M-V": -35.3, "PW6B95-D3(BJ)": -40.6, "PBE0-D3(BJ)": -42.6, "r²SCAN-D4": -55.7}, {"member": "Cu(acac)2 + H → Cu(CH3C(O)CHC(CH2)O)(acac) + H2 (acac is acetylacetonate, C5H7O2) (Cu(CH3C(O)CHC(CH2)O)(acac) as a triplet)", "ωB97M-V": -35.2, "PW6B95-D3(BJ)": -42.9, "PBE0-D3(BJ)": -34.9, "r²SCAN-D4": -56.4}, {"member": "Cu(acac)2 + NH2 → Cu(CH3C(O)CHC(CH2)O)(acac) + NH3 (acac is acetylacetonate, C5H7O2) (Cu(CH3C(O)CHC(CH2)O)(acac) as a triplet)", "ωB97M-V": -51.1, "PW6B95-D3(BJ)": -56.2, "PBE0-D3(BJ)": -54.5, "r²SCAN-D4": -57.7}, {"member": "Cu(acac)2 + O → Cu(CH3C(O)CHC(CH2)O)(acac) + OH (acac is acetylacetonate, C5H7O2) (O as a triplet) (Cu(CH3C(O)CHC(CH2)O)(acac) as a triplet)", "ωB97M-V": -33.8, "PW6B95-D3(BJ)": -37.9, "PBE0-D3(BJ)": -42.5, "r²SCAN-D4": -62.5}, {"member": "Cu(acac)2 + OH → Cu(CH3C(O)CHC(CH2)O)(acac) + H2O (acac is acetylacetonate, C5H7O2) (Cu(CH3C(O)CHC(CH2)O)(acac) as a triplet)", "ωB97M-V": -93.7, "PW6B95-D3(BJ)": -98.3, "PBE0-D3(BJ)": -97.8, "r²SCAN-D4": -106.0}], "agreement": {"margin": 4.0, "all methods": {"on_each_member's_sign": {"agree": 6, "disagree": 0}, "on_each_pair's_order": {"agree": 6, "disagree": 5, "too_close_to_tell": 4}}, "PW6B95-D3(BJ) against ωB97M-V": {"on_each_member's_sign": {"agree": 6, "disagree": 0}, "on_each_pair's_order": {"agree": 12, "disagree": 0, "too_close_to_tell": 3}, "mean_difference": -5.85, "mean_absolute_difference_as_percent_of_the_mean_size": 12.0, "mean_absolute_difference_in_changes_between_members_as_percent_of_their_mean_size": 8.6}, "PBE0-D3(BJ) against ωB97M-V": {"on_each_member's_sign": {"agree": 6, "disagree": 0}, "on_each_pair's_order": {"agree": 10, "disagree": 0, "too_close_to_tell": 5}, "mean_difference": -4.4, "mean_absolute_difference_as_percent_of_the_mean_size": 9.2, "mean_absolute_difference_in_changes_between_members_as_percent_of_their_mean_size": 16.4}, "r²SCAN-D4 against ωB97M-V": {"on_each_member's_sign": {"agree": 6, "disagree": 0}, "on_each_pair's_order": {"agree": 6, "disagree": 4, "too_close_to_tell": 5}, "mean_difference": -15.7, "mean_absolute_difference_as_percent_of_the_mean_size": 32.2, "mean_absolute_difference_in_changes_between_members_as_percent_of_their_mean_size": 48.3}}}, {"quantity": "the enthalpy of the fastest path's highest saddle over the free reactants at 298 K, in kJ/mol", "methods_and_checks": ["Single points in def2-TZVPD in PySCF, on ωB97X-D3(BJ) structures (or in a few cases ωB97X-V's) that the learned potential OrbMol-v2 proposed, with harmonic thermal terms. Each is one reaction of free molecules in the gas, which was listed by rule, and the pair may react faster in another way. Against measurements on small molecules, ωB97M-V missed three of our five marks. Its reaction enthalpies are off by 7 kJ/mol on average (8%) in 27 cases with no transition metal, which passed, and by 20 (24%) in 14 with one, which missed. Its 16 rates of abstraction are off threefold on average, which passed. Its 12 other rates are off twentyfold, and their changes between like cases by 106%, which missed. The worst are its only two of transition metals: Ti(NMe2)4 with NH3 is ten million times too slow, for no known reason, and Fe(CO)4 with H2, which changes spin, 20,000 times too fast. Its 20 activation energies are off by 7 kJ/mol (42%), which missed. In that order CCSD(T), which lacks that Ti case, is off by 6%, 16%, elevenfold, eightfold and 21%. Four more cases have no calculated rate. Nearly all the rates are of silanes and germanes, and none is of Mo, W, Ru, Rh or Ir, nor of an exchange between centres, a silylation, an addition to an oxo or a transfer of O."], "members": [{"member": "Cu(acac)2 + CH3 → Cu(CH3C(O)CHC(CH2)O)(acac) + CH4 (acac is acetylacetonate, C5H7O2) (Cu(CH3C(O)CHC(CH2)O)(acac) as a triplet)", "ωB97M-V": 40.4, "PW6B95-D3(BJ)": 28.5, "PBE0-D3(BJ)": 23.6, "r²SCAN-D4": 21.8}, {"member": "Cu(acac)2 + Cl → Cu(CH3C(O)CHC(CH2)O)(acac) + HCl (acac is acetylacetonate, C5H7O2) (Cu(CH3C(O)CHC(CH2)O)(acac) as a triplet)", "ωB97M-V": -10.0, "PW6B95-D3(BJ)": -26.7, "PBE0-D3(BJ)": -36.4, "r²SCAN-D4": -53.2}, {"member": "Cu(acac)2 + H → Cu(CH3C(O)CHC(CH2)O)(acac) + H2 (acac is acetylacetonate, C5H7O2) (Cu(CH3C(O)CHC(CH2)O)(acac) as a triplet)", "ωB97M-V": 29.6, "PW6B95-D3(BJ)": 19.0, "PBE0-D3(BJ)": 15.0, "r²SCAN-D4": -2.9}, {"member": "Cu(acac)2 + NH2 → Cu(CH3C(O)CHC(CH2)O)(acac) + NH3 (acac is acetylacetonate, C5H7O2) (Cu(CH3C(O)CHC(CH2)O)(acac) as a triplet)", "ωB97M-V": 27.6, "PW6B95-D3(BJ)": 17.6, "PBE0-D3(BJ)": 10.1, "r²SCAN-D4": 1.9}, {"member": "Cu(acac)2 + O → Cu(CH3C(O)CHC(CH2)O)(acac) + OH (acac is acetylacetonate, C5H7O2) (O as a triplet) (Cu(CH3C(O)CHC(CH2)O)(acac) as a triplet)", "ωB97M-V": 18.7, "PW6B95-D3(BJ)": 6.2, "PBE0-D3(BJ)": -2.3, "r²SCAN-D4": -26.1}, {"member": "Cu(acac)2 + OH → Cu(CH3C(O)CHC(CH2)O)(acac) + H2O (acac is acetylacetonate, C5H7O2) (Cu(CH3C(O)CHC(CH2)O)(acac) as a triplet)", "ωB97M-V": -6.3, "PW6B95-D3(BJ)": -16.0, "PBE0-D3(BJ)": -21.8, "r²SCAN-D4": -35.2}], "agreement": {"margin": 4.0, "all methods": {"on_each_member's_sign": {"agree": 3, "disagree": 1, "too_close_to_tell": 2}, "on_each_pair's_order": {"agree": 13, "disagree": 1, "too_close_to_tell": 1}}, "PW6B95-D3(BJ) against ωB97M-V": {"on_each_member's_sign": {"agree": 6, "disagree": 0}, "on_each_pair's_order": {"agree": 13, "disagree": 0, "too_close_to_tell": 2}, "mean_difference": -11.9, "mean_absolute_difference_as_percent_of_the_mean_size": 53.8, "mean_absolute_difference_in_changes_between_members_as_percent_of_their_mean_size": 11.9}, "PBE0-D3(BJ) against ωB97M-V": {"on_each_member's_sign": {"agree": 5, "disagree": 0, "too_close_to_tell": 1}, "on_each_pair's_order": {"agree": 13, "disagree": 0, "too_close_to_tell": 2}, "mean_difference": -18.6, "mean_absolute_difference_as_percent_of_the_mean_size": 84.3, "mean_absolute_difference_in_changes_between_members_as_percent_of_their_mean_size": 20.7}, "r²SCAN-D4 against ωB97M-V": {"on_each_member's_sign": {"agree": 3, "disagree": 1, "too_close_to_tell": 2}, "on_each_pair's_order": {"agree": 13, "disagree": 0, "too_close_to_tell": 2}, "mean_difference": -32.3, "mean_absolute_difference_as_percent_of_the_mean_size": 146.1, "mean_absolute_difference_in_changes_between_members_as_percent_of_their_mean_size": 50.8}}}]}